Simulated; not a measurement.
{"property": "how strain changes a point defect's energies", "host": "wurtzite ZnO", "formula": "ZnO", "defect": "Ag on a site of Zn paired with a vacancy of O", "symbol": "Ag_Zn–v_O", "method": "Plane-wave PAW DFT, in a supercell of 300 sites with one k-point at Γ, Gaussian smearing of 0.01 eV and no symmetry, at 0 K and without vibrations, dispersion or spin–orbit coupling. Each charge starts from its own lowest site, structure and spin, which a search of many sites, rebonded shapes and random moves had found in r²SCAN and HSE06, without strain and with an older build. HSE06 relaxed the atoms to 0.005 eV/Å without strain, and to 0.01 at each strain of the series. DD-r²SCAN, r²SCAN and HSEsol each moved the atoms again, without strain. Each method has its own lattice and elastic constants, and its cutoff's middle is 510 eV in HSE06, 570 eV in DD-r²SCAN, 570 eV in r²SCAN and 570 eV in HSEsol. DD-r²SCAN is a dielectric-dependent global hybrid on r²SCAN, whose 23.1% of exact exchange is the inverse of r²SCAN's optical permittivity. Each relaxed cell was searched for lower electronic states, with an open shell's net spin held. A strained one starts from the unstrained structure and magnetic order, so another form may come lower under strain. Dipoles come from the stress less the perfect supercell's, averaged over the defect's own symmetry. Charged formation energies have Kumagai and Oba's correction, with r²SCAN's static permittivity and its slope in the strain. Their dipoles take the band edge's own slope, in place of the program's estimated offset.", "known_error": "Against measurements, and as a share of their mean size, HSE06 missed the volumes of 12 dopants in Si, Ge, GaAs and diamond by 20% on average, the pressure shifts of 16 levels in Si, Ge, GaAs and InP by 19%, and the traceless dipoles of 6 defects in Si and diamond by 26%, with every clear sign right. Most of those levels' shifts are largely the band's own. No other host was checked, and so no oxide or nitride.", "definitions": "Strain and stress are positive in tension. The conventional cell's a lies along x and its b in the plane of x and y, and tensors are listed as xx, yy, zz, yz, xz and xy. The elastic dipole is minus the formation energy's slope in the strain, with the atoms' chemical potentials fixed. The relaxation volume is that energy's slope in the pressure, where 1 Å³ is 6.24 meV/GPa. It's the crystal's change of volume at a fixed number of sites. An atom's listed neighbours are only its nearest, and may leave out bonds that are over about a tenth longer. So these volumes and the series leave out the new site that a vacancy's atom may take elsewhere, which its formation volume and enthalpy would include. A charged defect's values depend on where its electrons go, and have the Fermi level tied to the valence band's top unless they name the conduction band. Where a strain splits either edge, dipoles and slopes take its mean, while the series takes the highest valence state and the lowest conduction one. Under biaxial strain the crystal is a film on the named plane with a free face, and under uniaxial stress a bar along the named direction with free sides, both by linear elasticity. Slopes are for the printed orientation under each equivalent plane or direction. The series takes at each sign the one that lowers the energy most, as if the defect could turn. Each charge is oriented and turned by itself, so the difference of two charges' printed slopes needn't be a level's. The values hold only for the printed form and its copies under the host's symmetry. Any form on an unlike site or along an unlike bond (basal instead of along c, or the reverse) wasn't strained, though it can lie close in energy and have slopes of the other sign.", "notes": ["r²SCAN has no value for the charge +2, since a carrier spread over the supercell."], "host_crystal": {"space_group": "P6_3mc", "a_b_c_Å": {"HSE06": [3.249, 3.249, 5.221], "DD-r²SCAN": [3.226, 3.226, 5.176], "r²SCAN": [3.236, 3.236, 5.211], "HSEsol": [3.215, 3.215, 5.167]}, "volume_per_atom_Å3": {"HSE06": 11.94, "DD-r²SCAN": 11.66, "r²SCAN": 11.81, "HSEsol": 11.57}, "bulk_modulus_GPa": {"HSE06": 145, "DD-r²SCAN": 158, "r²SCAN": 150, "HSEsol": 158}, "elastic_constants_in_HSE06_GPa": {"C11": 213, "C12": 121, "C13": 105, "C33": 219, "C44": 43, "C66": 46}, "band_gap_eV": {"HSE06": 2.52, "DD-r²SCAN": 3.41, "r²SCAN": 1.26, "HSEsol": 2.48}, "gap_under_pressure_meV_per_GPa": {"HSE06": 16.1, "DD-r²SCAN": 15.4, "r²SCAN": 10.3, "HSEsol": 14.6}, "dipole_to_add_per_unit_charge_for_the_conduction_band_in_HSE06_eV": [1.6, 1.6, 3.6, 0.0, 0.0, 0.0]}, "states": [{"charge": 2, "net_spin_μB": 1, "structure_in_HSE06": {"point_group_within_0.04_Å": "m", "in_words": "One Ag has 3 O at 2.05 to 2.14 Å, and lies 0.41 Å from a site of Zn, which in the perfect crystal has 4 neighbours at a mean 1.98 Å. A site of O, which in the perfect crystal has 4 neighbours at a mean 1.98 Å, is empty, with 1 Ag at 2.32 Å and 3 Zn at 2.46 to 2.51 Å from its middle. The host's other largest moves are Zn by 0.53 Å, Zn by 0.48 Å and Zn by 0.48 Å. The largest moments, in μB, are 0.40 on Ag, 0.25 on O, 0.13 on O and 0.13 on O.", "nearest_atoms_Å": ["Ag -0.98 0.57 0.25", "O -2.44 -0.77 -0.27", "O -0.55 2.50 -0.27", "O -0.66 0.38 2.36", "Zn 0.96 -2.89 0.54", "Zn 2.99 0.61 0.54", "Zn 0.97 -0.56 -2.76"]}, "Bader_charges_and_volumes_in_HSE06": "Ag +0.84 e and 20.6 Å³; the perfect host's O -1.31 e and 13.4 Å³; the perfect host's Zn +1.31 e and 10.4 Å³", "elastic_dipole_eV": {"HSE06": [17.5, 20.0, 11.1, 0.0, 0.0, 2.2], "DD-r²SCAN": [18.2, 20.8, 11.4, 0.0, 0.1, 2.2], "HSEsol": [18.2, 20.7, 11.4, 0.0, 0.0, 2.2]}, "relaxation_volume_Å3": {"HSE06": 17.8, "DD-r²SCAN": 16.8, "HSEsol": 16.9}, "relaxation_volume_with_the_Fermi_level_at_the_conduction_band_Å3": {"HSE06": 22.9, "DD-r²SCAN": 21.8, "HSEsol": 21.6}, "slopes_of_the_formation_energy": {"meV_per_%_of_biaxial_strain": {"(0 0 1)": {"HSE06": -270, "DD-r²SCAN": -273, "HSEsol": -273}}, "meV_per_%_of_strain_under_uniaxial_stress": {"[1 0 0], [0 1 0]": {"HSE06": -58, "DD-r²SCAN": -56, "HSEsol": -56}, "[1 1 0]": {"HSE06": -112, "DD-r²SCAN": -112, "HSEsol": -112}}}}, {"charge": 1, "net_spin_μB": 0, "structure_in_HSE06": {"point_group_within_0.1_Å": "m", "in_words": "One Ag has 3 O at 2.24 Å, and lies 0.19 Å from a site of Zn, which in the perfect crystal has 4 neighbours at a mean 1.98 Å. A site of O, which in the perfect crystal has 4 neighbours at a mean 1.98 Å, is empty, with 1 Ag at 1.79 Å and 3 Zn at 2.41 to 2.49 Å from its middle. The host's other largest moves are Zn by 0.51 Å, Zn by 0.43 Å and Zn by 0.43 Å.", "nearest_atoms_Å": ["Ag -0.73 0.42 0.30", "O -2.64 -0.54 -0.38", "O -0.85 2.56 -0.38", "O -0.85 0.49 2.54", "Zn 0.70 -2.70 0.49", "Zn 2.69 0.74 0.49", "Zn 0.70 -0.40 -2.79"]}, "Bader_charges_and_volumes_in_HSE06": "Ag +0.55 e and 22.3 Å³", "elastic_dipole_eV": {"HSE06": [11.7, 12.6, 11.5, -0.5, 0.9, 0.8], "DD-r²SCAN": [11.4, 12.2, 10.9, -0.5, 0.8, 0.7], "r²SCAN": [8.1, 9.1, 8.2, -0.6, 1.0, 0.8], "HSEsol": [11.3, 12.2, 11.1, -0.5, 0.9, 0.8]}, "relaxation_volume_Å3": {"HSE06": 13.2, "DD-r²SCAN": 11.6, "r²SCAN": 9.1, "HSEsol": 11.7}, "relaxation_volume_with_the_Fermi_level_at_the_conduction_band_Å3": {"HSE06": 15.8, "DD-r²SCAN": 14.1, "r²SCAN": 10.7, "HSEsol": 14.1}, "slopes_of_the_formation_energy": {"meV_per_%_of_biaxial_strain": {"(0 0 1)": {"HSE06": -133, "DD-r²SCAN": -124, "r²SCAN": -89, "HSEsol": -123}}, "meV_per_%_of_strain_under_uniaxial_stress": {"[1 0 0], [0 1 0]": {"HSE06": -31, "DD-r²SCAN": -28, "r²SCAN": -16, "HSEsol": -27}, "[1 1 0]": {"HSE06": -51, "DD-r²SCAN": -46, "r²SCAN": -37, "HSEsol": -47}}}}, {"charge": -1, "net_spin_μB": 0, "structure_in_HSE06": {"point_group_within_0.1_Å": "m", "in_words": "One Ag has 3 O at 2.37 to 2.38 Å and 3 Zn at 2.60 to 2.61 Å, and lies 0.64 Å from a site of Zn, which in the perfect crystal has 4 neighbours at a mean 1.98 Å. A site of O, which in the perfect crystal has 4 neighbours at a mean 1.98 Å, is empty, with 1 Ag at 1.33 Å and 3 Zn at 1.83 to 1.86 Å from its middle.", "nearest_atoms_Å": ["Ag 0.55 -0.32 0.22", "Zn -2.04 -0.56 0.37", "Zn -0.54 2.05 0.37", "Zn -0.53 0.31 -2.07", "O 1.07 -2.58 -0.26", "O 2.77 0.37 -0.26", "O 1.07 -0.62 2.52"]}, "Bader_charges_and_volumes_in_HSE06": "Ag +0.18 e and 19.1 Å³", "elastic_dipole_eV": {"HSE06": [-3.5, -3.4, -1.6, 0.2, -0.4, 0.1], "DD-r²SCAN": [-4.3, -4.3, -2.6, 0.1, -0.2, -0.1], "r²SCAN": [-4.8, -4.8, -3.0, 0.2, -0.3, 0.0], "HSEsol": [-4.6, -4.5, -2.8, 0.2, -0.3, 0.0]}, "relaxation_volume_Å3": {"HSE06": -3.1, "DD-r²SCAN": -3.7, "r²SCAN": -4.4, "HSEsol": -4.0}, "relaxation_volume_with_the_Fermi_level_at_the_conduction_band_Å3": {"HSE06": -5.7, "DD-r²SCAN": -6.2, "r²SCAN": -6.1, "HSEsol": -6.3}, "slopes_of_the_formation_energy": {"meV_per_%_of_biaxial_strain": {"(0 0 1)": {"HSE06": 54, "DD-r²SCAN": 59, "r²SCAN": 64, "HSEsol": 63}}, "meV_per_%_of_strain_under_uniaxial_stress": {"[1 0 0], [0 1 0]": {"HSE06": 16, "DD-r²SCAN": 16, "r²SCAN": 17, "HSEsol": 17}, "[1 1 0]": {"HSE06": 14, "DD-r²SCAN": 17, "r²SCAN": 17, "HSEsol": 17}}}}], "levels": [{"transition": "(+2/+1)", "above_the_valence_band_eV": {"HSE06": 0.26, "DD-r²SCAN": 0.58, "HSEsol": 0.23}, "growth_of_its_distance_from_the_valence_band_meV_per_GPa": {"HSE06": -29, "DD-r²SCAN": -32, "HSEsol": -32}, "growth_of_its_distance_from_the_conduction_band_meV_per_GPa": {"HSE06": 45, "DD-r²SCAN": 48, "HSEsol": 47}}, {"transition": "(+1/-1)", "above_the_valence_band_eV": {"HSE06": 1.69, "DD-r²SCAN": 2.03, "r²SCAN": 0.6, "HSEsol": 1.55}, "growth_of_its_distance_from_the_valence_band_meV_per_GPa": {"HSE06": -51, "DD-r²SCAN": -48, "r²SCAN": -42, "HSEsol": -49}, "growth_of_its_distance_from_the_conduction_band_meV_per_GPa": {"HSE06": 67, "DD-r²SCAN": 63, "r²SCAN": 52, "HSEsol": 64}}], "agreement_of_the_methods": "Each of the defect's volumes and slopes has 3 to 4 methods. Of the 19 that aren't close to zero, they agree on every sign, and their range is a median 16% of the largest size. They agree on the order of the charges' volumes.", "series_in_HSE06": {"hydrostatic_pressure": {"volume_change_%": [-1.5, 0.0, 1.5], "pressure_GPa": [2.25, 0.0, -2.1], "band_gap_eV": [2.559, 2.524, 2.489], "charge_+2": {"change_in_formation_energy_meV": [236, 0, -241], "the_same_at_the_conduction_band_meV": [306, 0, -311], "mean_distance_from_Ag_to_its_3_nearest_O_Å": [2.071, 2.077, 2.084], "mean_distance_from_an_empty_site_of_O_to_its_neighbours_Å": [2.397, 2.437, 2.474]}, "charge_+1": {"change_in_formation_energy_meV": [168, 0, -187], "the_same_at_the_conduction_band_meV": [203, 0, -222], "mean_distance_from_Ag_to_its_3_nearest_O_Å": [2.243, 2.242, 2.241], "mean_distance_from_an_empty_site_of_O_to_its_neighbours_Å": [2.207, 2.275, 2.341]}, "charge_-1": {"change_in_formation_energy_meV": [-50, 0, 36], "mean_distance_from_Ag_to_its_3_nearest_O_Å": [2.35, 2.375, 2.4], "mean_distance_from_an_empty_site_of_O_to_its_neighbours_Å": [1.692, 1.713, 1.734]}, "(+2/+1)_above_the_valence_band_eV": [0.192, 0.26, 0.314], "(+1/-1)_above_the_valence_band_eV": [1.58, 1.689, 1.801]}, "biaxial_strain_on_(0 0 1)": {"strain_%": [-2.0, -1.0, 0.0, 1.0, 2.0], "stress_GPa": [-4.88, -2.39, 0.0, 2.27, 4.43], "volume_change_per_unit_strain": 1.04, "band_gap_eV": [2.508, 2.519, 2.524, 2.523, 2.516], "rise_of_the_valence_top_beyond_its_mean_slope_meV": [2, 1, 0, 1, 3], "charge_+2": {"change_in_formation_energy_meV": [494, 260, 0, -280, -574], "the_same_at_the_conduction_band_meV": [462, 250, 0, -282, -590], "mean_distance_from_Ag_to_its_3_nearest_O_Å": [2.073, 2.074, 2.077, 2.081, 2.087], "mean_distance_from_an_empty_site_of_O_to_its_neighbours_Å": [2.371, 2.406, 2.437, 2.467, 2.492]}, "charge_+1": {"change_in_formation_energy_meV": [203, 118, 0, -148, -325], "the_same_at_the_conduction_band_meV": [187, 113, 0, -149, -333], "mean_distance_from_Ag_to_its_3_nearest_O_Å": [2.236, 2.24, 2.242, 2.245, 2.247], "mean_distance_from_an_empty_site_of_O_to_its_neighbours_Å": [2.186, 2.229, 2.275, 2.323, 2.372]}, "charge_-1": {"change_in_formation_energy_meV": [-124, -58, 0, 49, 87], "mean_distance_from_Ag_to_its_3_nearest_O_Å": [2.336, 2.355, 2.375, 2.397, 2.42], "mean_distance_from_an_empty_site_of_O_to_its_neighbours_Å": [1.69, 1.7, 1.713, 1.726, 1.742]}, "(+2/+1)_above_the_valence_band_eV": [-0.031, 0.118, 0.26, 0.392, 0.51], "notes": ["At -2%, (+2/+1) lies in the valence band, so the charge +2 isn't stable in the gap there, though the supercell holds it."], "(+1/-1)_above_the_valence_band_eV": [1.526, 1.601, 1.689, 1.788, 1.895]}, "uniaxial_stress_along_[1 0 0]_unless_another_is_named": {"strain_%": [-1.0, 0.0, 1.0], "stress_GPa": [-1.33, 0.0, 1.3], "volume_change_per_unit_strain": 0.29, "band_gap_eV": [2.506, 2.524, 2.507], "rise_of_the_valence_top_beyond_its_mean_slope_meV": [17, 0, 16], "charge_+2": {"direction": ["[1 0 0]", null, "[1 1 0]"], "change_in_formation_energy_meV": [89, 0, -82], "the_same_at_the_conduction_band_meV": [52, 0, -117], "mean_distance_from_Ag_to_its_3_nearest_O_Å": [2.076, 2.077, 2.079], "mean_distance_from_an_empty_site_of_O_to_its_neighbours_Å": [2.429, 2.437, 2.445]}, "charge_+1": {"direction": ["[1 0 0]", null, "[1 1 0]"], "change_in_formation_energy_meV": [44, 0, -39], "the_same_at_the_conduction_band_meV": [26, 0, -56], "mean_distance_from_Ag_to_its_3_nearest_O_Å": [2.24, 2.242, 2.242], "mean_distance_from_an_empty_site_of_O_to_its_neighbours_Å": [2.262, 2.275, 2.288]}, "charge_-1": {"direction": ["[1 0 0]", null, "[1 1 0]"], "change_in_formation_energy_meV": [-33, 0, -4], "mean_distance_from_Ag_to_its_3_nearest_O_Å": [2.368, 2.375, 2.378], "mean_distance_from_an_empty_site_of_O_to_its_neighbours_Å": [1.711, 1.713, 1.72]}, "(+2/+1)_above_the_valence_band_eV": [0.216, 0.26, 0.304], "(+1/-1)_above_the_valence_band_eV": [1.651, 1.689, 1.707]}}, "run_times": ["HSE06 relaxation and search for lower states of the perfect supercell, in the DFT code (300 atoms): 42 s on one H200.", "HSE06 relaxation and search for lower states, in the DFT code, 3 runs (299 atoms): 53 to 67 s each on one H100.", "HSE06 relaxations and searches for lower states under strain of the perfect supercell, in the DFT code, 4 runs (300 atoms): 83 to 149 s each on one H200.", "HSE06 relaxations and searches for lower states under strain, in the DFT code, 3 runs (299 atoms): 350 to 379 s each on one H100.", "DD-r²SCAN relaxation and search for lower states of the perfect supercell, in the DFT code (300 atoms): 66 s on one H200.", "DD-r²SCAN relaxation and search for lower states, in the DFT code, 3 runs (299 atoms): 75 to 95 s each on one H100.", "r²SCAN relaxation and search for lower states of the perfect supercell, in the DFT code (300 atoms): 86 s on 32 vCPUs (AMD EPYC).", "r²SCAN relaxation and search for lower states, in the DFT code, 3 runs (299 atoms): 219 to 625 s each on 32 vCPUs (AMD EPYC 9755).", "HSEsol relaxation and search for lower states of the perfect supercell, in the DFT code (300 atoms): 69 s on one H100.", "HSEsol relaxation and search for lower states, in the DFT code, 3 runs (299 atoms): 76 to 91 s each on one H100."]}